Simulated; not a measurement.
{"reaction": "Ru(CH2CHCHCH2)(CO)2 + HI → RuH(CH2CHCHCH2)I(CO)2", "what": "Oxidative addition in the gas: the metal inserts into the I–H bond of HI.", "abbreviations": {"CH2CHCHCH2": "butadiene"}, "about": "One reaction of two uncharged molecules in the gas. The first is a precursor for atomic layer or chemical vapour deposition, a fragment of one or the product of its earlier exchanges, and the other a co-reactant, etchant, by-product or radical that it may meet. Such reactions run where doses overlap, and are only analogues of those on a surface. The reaction was listed by rule, so the same pair may react faster in another way, and its molecules may never have been made. Each is taken as a monomer, though some, such as BH3 and many of Al's, dimerise. Formulas show which atoms are joined, and no multiple bonds.", "method": {"program": "PySCF 2.15.1, in Gaussian basis sets with density fitting. Elements beyond Kr have scalar-relativistic core potentials, and lighter ones no relativity.", "search": "The learned potential OrbMol-v2 searched each molecule's shapes, conformers and spins. It sought the path from random guesses with the bonds half made, and by drawing the free molecules together, and followed each saddle down on both sides. Isomers of one complex are taken to interconvert freely.", "structures": "The lowest few forms of each molecule and the lowest path's saddles were relaxed in ωB97X-D3(BJ), in def2-TZVP with def2-SVP on C and H. So were that path's intermediates, and the reactants' complex and the deepest one where the potential binds them by over 34 kJ/mol, in one whole spin. That functional also gave the harmonic vibrations (by finite differences), the dipoles, the Mayer bond orders and the Hirshfeld charges, whose free atoms are spherical, spin-restricted Hartree–Fock ones.", "energies": "Single points on those structures in def2-TZVPD, with no counterpoise correction. ωB97M-V is the main method, and each molecule has the spin that is lowest in it. Open shells are unrestricted, and so is a singlet saddle, pair's complex or molecule with a partly filled d shell, where ωB97X-D3(BJ) finds that lower. Those states were tested for stability only in that functional, from which the others start. The d⁰ molecules of Cr, Ru and Os were tested too, unless a doubt says otherwise, but are taken as open shells only where all four functionals prefer that by 8 kJ/mol or more, since exact exchange favours it. Other singlet molecules are restricted and untested. r²SCAN has no exact exchange, and usually puts barriers too low. Spin–orbit coupling is left out, but for the levels of free O, OH and halogen atoms, which are from separate first-order PBE0 runs in our DFT code.", "thermal_terms": "Ideal gases at 1 bar, of rigid rotors with unscaled harmonic vibrations, each in one conformer. The entropy of modes under about 100 cm⁻¹ is damped by Grimme's formula. All the methods share these terms.", "rates": "Transition-state theory from the free reactants over each saddle, with Eckart's tunnelling. That is in series with their meeting, as hard spheres 5 Å across, and with the products' parting, by detailed balance with such a meeting (or for a single product, with its falling apart at kT/h). They're forward rates, in the limit of high pressure, with any complex in a steady state. An error of 10 kJ/mol changes one eightfold at 300 °C. The shared entropies' error can be tenfold too, and isn't in the spread."}, "known_errors": ["Against measurements on small molecules, ωB97M-V missed three of our five marks. Its reaction enthalpies are off by 7 kJ/mol on average (8%) in 27 cases with no transition metal, which passed, and by 20 (24%) in 14 with one, which missed. Its 16 rates of abstraction are off threefold on average, which passed. Its 12 other rates are off twentyfold, and their changes between like cases by 106%, which missed. The worst are its only two of transition metals: Ti(NMe2)4 with NH3 is ten million times too slow, for no known reason, and Fe(CO)4 with H2, which changes spin, 20,000 times too fast. Its 20 activation energies are off by 7 kJ/mol (42%), which missed. In that order CCSD(T), which lacks that Ti case, is off by 6%, 16%, elevenfold, eightfold and 21%. Four more cases have no calculated rate. Nearly all the rates are of silanes and germanes, and none is of Mo, W, Ru, Rh or Ir, nor of an exchange between centres, a silylation, an addition to an oxo or a transfer of O.", "In 47 random cases with a rate, most of them small, a separate search from other random starts gave one over ten times higher in 1 (2%), by 300,000 times, and over ten times lower in 2.", "DFT refines only the potential's lowest saddle for a stage, unless that fails. "], "molecules": {"Ru(CH2CHCHCH2)(CO)2": {"spin": "singlet", "charges_e": ["Ru +0.31"], "dipole_D": 2.43, "symmetry_number": 1}, "HI": {"spin": "singlet", "reacting_bonds": ["I–H 1.61 Å, order 0.99"], "charges_e": ["I -0.06"], "dipole_D": 0.51, "symmetry_number": 1}, "RuH(CH2CHCHCH2)I(CO)2": {"spin": "singlet", "reacting_bonds": ["Ru–I 2.73 Å, order 0.84", "Ru–H 1.59 Å, order 0.78"], "charges_e": ["Ru +0.28"], "dipole_D": 5.59, "symmetry_number": 1}}, "the_parted_bond_in_the_product": "I–H 4.25 Å, order 0.03", "reaction_enthalpy_at_298_K_kJ_mol": {"ωB97M-V": -149.6, "PW6B95-D3(BJ)": -139.4, "PBE0-D3(BJ)": -142.5, "r²SCAN-D4": -139.3, "range": "10.3 kJ/mol, 7% of their mean size", "signs": "agree"}, "of_which_zero_point_kJ_mol": 12.7, "reaction_entropy_at_298_K_J_mol_K": -158.3, "ωB97M-V_reaction_free_energy_at_1_bar_kJ_mol": {"100 °C": -90.2, "200 °C": -73.9, "300 °C": -57.7, "400 °C": -41.5}, "paths": [{"whole_spin": "singlet", "tries": 80, "path": "The lowest found. A lower one may exist.", "stages": [{"no_barrier": "On the potential the free reactants can fall together into the product with no barrier. ωB97X-D3(BJ) single points at 22 places on that approach, from +4 to -146 kJ/mol over those molecules in their lowest spins, show none over 4 kJ/mol, though one between two of them wouldn't show, and that functional and basis tend to bind more than ωB97M-V does."}], "lowest_complexes_found": [{"what": "the reactants' complex", "enthalpy_over_the_free_reactants_at_298_K_kJ_mol": {"ωB97M-V": -64.7, "PW6B95-D3(BJ)": -60.3, "PBE0-D3(BJ)": -67.1, "r²SCAN-D4": -61.1, "range": "6.8 kJ/mol, 11% of their mean size", "signs": "agree"}, "entropy_at_298_K_J_mol_K": -141.3, "parting": ["I–H 1.62 Å, order 0.95"], "forming": ["Ru–I 2.69 Å, order 0.55", "Ru–H 3.49 Å, order 0.00"], "charge_on_the_first_reactants_atoms_e": -0.18}]}], "rates": {"no_saddle": "The methods enter only by the reaction's free energy, so their agreement says nothing of the rate's error.", "°C": [100, 200, 300, 400], "log10_rate_constant_cm3_per_molecule_and_s": {"hard spheres": [-9.6, -9.6, -9.5, -9.5]}, "ωB97M-V_log10_chance_per_collision": [0.0, 0.0, 0.0, 0.0], "ωB97M-V_limited_at_300_°C_by": "the reactants' meeting, so this is only a ceiling, and the need to line up can make the real rate far lower"}, "doubts": ["A single product has to lose its energy in collisions, so at a reactor's low pressure the rate can be far lower, or the product may fall apart in another way.", "Some of these results are doubtful; see the notes after them."], "notes_on_the_results": {"doubts": ["In ωB97X-D3(BJ) RuH(CH2CHCHCH2)I(CO)2 has a singlet form at least 23 kJ/mol lower, in which a new C–H bond has formed, so it may not last.", "The product's values are for its lowest isomer, whose new ligands are 159° apart. The path may end in a higher isomer that has them side by side, and no way between the two was sought."]}, "run_times": ["search over shapes, conformers and spins, with the learned potential OrbMol-v2, 3 runs (2 to 17 atoms): 7 to 118 s each on 4 vCPUs (AMD EPYC, Intel Xeon).", "ωB97X-D3(BJ) relaxations and vibrations, and single points in four functionals, in PySCF, 2 runs (15 to 17 atoms): 1,144 to 2,725 s each on 8 vCPUs (AMD EPYC).", "ωB97X-D3(BJ) relaxations and vibrations, and single points in four functionals, in PySCF (2 atoms): 11 s on 4 vCPUs (AMD EPYC).", "search for a reaction's path, with the learned potential OrbMol-v2 (17 atoms): 230 s on 16 vCPUs (Intel Xeon).", "ωB97X-D3(BJ) single points along a path, in PySCF (17 atoms): 964 s on 8 vCPUs (AMD EPYC).", "ωB97X-D3(BJ) relaxation of a complex, its vibrations, and single points in four functionals, in PySCF (17 atoms): 1,807 s on 8 vCPUs (AMD EPYC)."]}